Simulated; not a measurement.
{"formula": "Sc2Pt4InGe", "space_group": "Amm2", "property": "Bader charges", "method": {"name": "r²SCAN, with Bader's analysis of the density", "program": "our DFT code", "known_error": "In our tests on over 100 crystals, our DFT code's and VASP's mean charges of an element differed by 0.01 e in the median, and by about 0.3 e at most, in perchlorates, where our DFT code's match a calculation with all the electrons."}, "notes": ["Sites are numbered by element in the order of the structure's list, and are given only where an element's atoms differ by 0.05 e or more.", "A Bader charge is not an oxidation state: in a salt it's usually smaller, and in an alloy it also counts how the atoms share the space.", "Our own script averages the atoms' charges, and gives any maximum of the density on a bond between two like atoms of a non-metal or metalloid to those atoms.", "Electrons between the atoms, as in an electride, count as an atom's unless the density has a maximum there.", "The values leave out spin–orbit coupling."], "values": {"mean_charges_e": {"Sc": 1.71, "Pt": -1.08, "In": 0.53, "Ge": 0.38}, "charges_of_unlike_sites_e": {"Pt1": -1.13, "Pt2": -1.04}, "mean_basin_volumes_Å3": {"Sc": 10.2, "Pt": 22.2, "In": 16.5, "Ge": 14.6}}, "structure": {"cell": {"a": 7.279, "b": 3.449, "c": 11.194}, "sites": [["Sc", "2a", 0, 0, 0], ["Sc", "2b", 0.5, 0, 0.0556], ["Pt", "4c", 0.2134, 0, 0.6452], ["Pt", "4c", 0.3079, 0, 0.4027], ["In", "2a", 0, 0, 0.2731], ["Ge", "2b", 0.5, 0, 0.7812]], "relaxed_in": "r²SCAN", "starting_structure": "a guess, made by putting other elements into a known structure and scaling its cell"}, "ground_state": {"method": "r²SCAN", "program": "our DFT code", "energy_above_hull_meV_per_atom": 77, "magnetic_order": "none"}, "run_times": {"this_property": ["Our DFT code, r²SCAN single point with Bader charges (8 atoms, 750 k-points): 65 s on 4 vCPUs (AMD EPYC)."]}}